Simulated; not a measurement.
{"reaction": "Ru(acac)2(CO)2 + Si2H6 → RuH(acac)(CO)2 + CH3C(O)CHC(CH3)OSiH2SiH3", "what": "Exchange of ligands in the gas: acac on Ru changes places with H on the Si of Si2H6.", "abbreviations": {"acac": "acetylacetonate, C5H7O2"}, "about": "One reaction of two uncharged molecules in the gas. The first is a precursor for atomic layer or chemical vapour deposition, a fragment of one or the product of its earlier exchanges, and the other a co-reactant, etchant, by-product or radical that it may meet. Such reactions run where doses overlap, and are only analogues of those on a surface. The reaction was listed by rule, so the same pair may react faster in another way, and its molecules may never have been made. Each is taken as a monomer, though some, such as BH3 and many of Al's, dimerise. Formulas show which atoms are joined, and no multiple bonds.", "method": {"program": "PySCF 2.15.1, in Gaussian basis sets with density fitting. Elements beyond Kr have scalar-relativistic core potentials, and lighter ones no relativity.", "search": "The learned potential OrbMol-v2 searched each molecule's shapes, conformers and spins. It sought the path from random guesses with the bonds half made, and by drawing the free molecules together, and followed each saddle down on both sides. Isomers of one complex are taken to interconvert freely.", "structures": "The lowest few forms of each molecule and the lowest path's saddles were relaxed in ωB97X-D3(BJ), in def2-TZVP with def2-SVP on C and H. So were that path's intermediates, and the reactants' complex and the deepest one where the potential binds them by over 34 kJ/mol, in one whole spin. That functional also gave the harmonic vibrations (by finite differences), the dipoles, the Mayer bond orders and the Hirshfeld charges, whose free atoms are spherical, spin-restricted Hartree–Fock ones.", "energies": "Single points on those structures in def2-TZVPD, with no counterpoise correction. ωB97M-V is the main method, and each molecule has the spin that is lowest in it. Open shells are unrestricted, and so is a singlet saddle, pair's complex or molecule with a partly filled d shell, where ωB97X-D3(BJ) finds that lower. Those states were tested for stability only in that functional, from which the others start. The d⁰ molecules of Cr, Ru and Os were tested too, unless a doubt says otherwise, but are taken as open shells only where all four functionals prefer that by 8 kJ/mol or more, since exact exchange favours it. Other singlet molecules are restricted and untested. r²SCAN has no exact exchange, and usually puts barriers too low. Spin–orbit coupling is left out, but for the levels of free O, OH and halogen atoms, which are from separate first-order PBE0 runs in our DFT code.", "thermal_terms": "Ideal gases at 1 bar, of rigid rotors with unscaled harmonic vibrations, each in one conformer. The entropy of modes under about 100 cm⁻¹ is damped by Grimme's formula. All the methods share these terms.", "rates": "Transition-state theory from the free reactants over each saddle, with Eckart's tunnelling. That is in series with their meeting, as hard spheres 5 Å across, and with the products' parting, by detailed balance with such a meeting (or for a single product, with its falling apart at kT/h). They're forward rates, in the limit of high pressure, with any complex in a steady state. An error of 10 kJ/mol changes one eightfold at 300 °C. The shared entropies' error can be tenfold too, and isn't in the spread."}, "known_errors": ["Against measurements on small molecules, ωB97M-V missed three of our five marks. Its reaction enthalpies are off by 7 kJ/mol on average (8%) in 27 cases with no transition metal, which passed, and by 20 (24%) in 14 with one, which missed. Its 16 rates of abstraction are off threefold on average, which passed. Its 12 other rates are off twentyfold, and their changes between like cases by 106%, which missed. The worst are its only two of transition metals: Ti(NMe2)4 with NH3 is ten million times too slow, for no known reason, and Fe(CO)4 with H2, which changes spin, 20,000 times too fast. Its 20 activation energies are off by 7 kJ/mol (42%), which missed. In that order CCSD(T), which lacks that Ti case, is off by 6%, 16%, elevenfold, eightfold and 21%. Four more cases have no calculated rate. Nearly all the rates are of silanes and germanes, and none is of Mo, W, Ru, Rh or Ir, nor of an exchange between centres, a silylation, an addition to an oxo or a transfer of O.", "In 47 random cases with a rate, most of them small, a separate search from other random starts gave one over ten times higher in 1 (2%), by 300,000 times, and over ten times lower in 2.", "DFT refines only the potential's lowest saddle for a stage, unless that fails. "], "molecules": {"Ru(acac)2(CO)2": {"spin": "singlet", "reacting_bonds": ["Ru–O 2.05 Å, order 0.52; summed over that group's 2 donor atoms, 0.96"], "charges_e": ["Ru +0.45"], "dipole_D": 2.99, "symmetry_number": 2}, "Si2H6": {"spin": "singlet", "reacting_bonds": ["Si–H 1.49 Å, order 0.95"], "charges_e": ["Si +0.20"], "dipole_D": 0.0, "symmetry_number": 6}, "RuH(acac)(CO)2": {"spin": "singlet", "reacting_bonds": ["Ru–H 1.54 Å, order 0.95"], "charges_e": ["Ru +0.36"], "dipole_D": 3.61, "symmetry_number": 1}, "CH3C(O)CHC(CH3)OSiH2SiH3": {"spin": "singlet", "reacting_bonds": ["Si–O 1.70 Å, order 0.93; summed over that group's 2 donor atoms, 1.09"], "charges_e": ["Si +0.28"], "dipole_D": 3.68, "symmetry_number": 1}}, "reaction_enthalpy_at_298_K_kJ_mol": {"ωB97M-V": 30.4, "PW6B95-D3(BJ)": 21.7, "PBE0-D3(BJ)": 22.4, "r²SCAN-D4": 40.3, "range": "18.6 kJ/mol, 65% of their mean size", "signs": "agree"}, "of_which_zero_point_kJ_mol": 2.9, "reaction_entropy_at_298_K_J_mol_K": 41.8, "ωB97M-V_reaction_free_energy_at_1_bar_kJ_mol": {"100 °C": 14.5, "200 °C": 9.9, "300 °C": 5.3, "400 °C": 0.6}, "paths": [{"whole_spin": "singlet", "tries": 200, "path": "The lowest found. A lower one may exist.", "stages": [{"saddle_between": "the reactants' complex and the products' complex, by descents on the potential, whose saddle is like this one", "imaginary_mode_cm-1": "115i", "enthalpy_over_the_free_reactants_at_298_K_kJ_mol": {"ωB97M-V": 100.9, "PW6B95-D3(BJ)": 98.4, "PBE0-D3(BJ)": 98.4, "r²SCAN-D4": 114.8, "range": "16.4 kJ/mol, 16% of their mean size", "signs": "agree"}, "of_which_zero_point_kJ_mol": 4.6, "entropy_at_298_K_J_mol_K": -166.5, "parting": ["Ru–O 2.10 Å, order 0.21", "Si–H 1.77 Å, order 0.38"], "forming": ["Ru–H 1.63 Å, order 0.57", "Si–O 1.92 Å, order 0.49; summed over that group's 2 donor atoms, 0.53"], "other_bonds_between_the_two": ["Ru–Si 2.73 Å, order 0.30"], "charge_on_the_first_reactants_atoms_e": 0.07, "structure_Å": "Ru 0.00 0.00 0.00; C 1.57 2.18 2.11; H 2.07 2.65 2.97; H 1.22 2.98 1.44; H 0.70 1.62 2.46; C 2.52 1.30 1.36; O 1.99 0.57 0.36; C 3.84 1.25 1.67; H 4.15 1.82 2.55; C 4.88 0.48 0.97; C 6.14 0.20 1.77; H 5.89 -0.34 2.70; H 6.85 -0.39 1.17; H 6.61 1.15 2.07; O 4.78 0.10 -0.18; C -0.27 -1.22 4.19; H -1.36 -1.28 4.30; H 0.04 -0.24 4.60; H 0.20 -2.03 4.77; C 0.09 -1.27 2.72; O -0.44 -0.34 2.03; C 0.94 -2.29 2.26; H 1.33 -2.98 3.00; C 1.27 -2.54 0.92; C 2.17 -3.70 0.58; H 3.11 -3.29 0.17; H 1.70 -4.30 -0.21; H 2.39 -4.33 1.45; O 0.89 -1.86 -0.09; C -1.62 -0.71 -0.62; O -2.58 -1.16 -1.02; C -0.74 1.72 -0.01; O -1.21 2.76 -0.03; Si 3.11 2.76 -1.62; H 3.87 2.81 -2.90; H 1.99 3.74 -1.72; H 4.00 3.22 -0.52; Si 2.15 0.65 -1.55; H 2.85 -0.64 -1.66; H 1.59 0.81 -2.96; H 0.43 0.21 -1.55"}], "lowest_complexes_found": [{"what": "the products' complex", "enthalpy_over_the_free_reactants_at_298_K_kJ_mol": {"ωB97M-V": -29.7, "PW6B95-D3(BJ)": -30.0, "PBE0-D3(BJ)": -24.7, "r²SCAN-D4": -17.7, "range": "12.3 kJ/mol, 48% of their mean size", "signs": "agree"}, "entropy_at_298_K_J_mol_K": -171.2, "parting": ["Ru–O 2.17 Å, order 0.19", "Si–H 3.75 Å, order 0.00"], "forming": ["Ru–H 1.58 Å, order 0.91", "Si–O 1.70 Å, order 0.91; summed over that group's 2 donor atoms, 0.96"], "charge_on_the_first_reactants_atoms_e": 0.02}]}], "rates": {"°C": [100, 200, 300, 400], "log10_rate_constant_cm3_per_molecule_and_s": {"ωB97M-V": [-29.3, -26.2, -24.2, -22.7], "PW6B95-D3(BJ)": [-29.0, -25.9, -23.9, -22.5], "PBE0-D3(BJ)": [-29.0, -25.9, -23.9, -22.5], "r²SCAN-D4": [-31.3, -27.7, -25.4, -23.8], "range": [2.3, 1.8, 1.5, 1.3]}, "ωB97M-V_log10_chance_per_collision": [-19.8, -16.7, -14.7, -13.3], "ωB97M-V_limited_at_300_°C_by": "a saddle", "ωB97M-V_tunnelling_factor_at_the_highest_saddle": [1.0, 1.0, 1.0, 1.0]}, "doubts": ["Some of these results are doubtful; see the notes after them."], "notes_on_the_results": {"doubts": ["On the potential the singlet saddle's descent towards the reactants stops in a strained form, about 69 kJ/mol over them. The way between the two wasn't sought, so the barrier may be higher."]}, "run_times": ["search over shapes, conformers and spins, with the learned potential OrbMol-v2 (33 atoms): 311 s on 16 vCPUs (AMD EPYC).", "ωB97X-D3(BJ) relaxations and vibrations, and single points in four functionals, in PySCF (33 atoms): 7,561 s on 32 vCPUs (AMD EPYC).", "search over shapes, conformers and spins, with the learned potential OrbMol-v2, 3 runs (8 to 21 atoms): 16 to 145 s each on 4 vCPUs (AMD EPYC, Intel Xeon).", "ωB97X-D3(BJ) relaxations and vibrations, and single points in four functionals, in PySCF (8 atoms): 60 s on 4 vCPUs (AMD EPYC).", "ωB97X-D3(BJ) relaxations and vibrations, and single points in four functionals, in PySCF (20 atoms): 1,544 s on 16 vCPUs (AMD EPYC).", "ωB97X-D3(BJ) relaxations and vibrations, and single points in four functionals, in PySCF (21 atoms): 1,073 s on 8 vCPUs (AMD EPYC).", "search for a reaction's path, with the learned potential OrbMol-v2, 2 runs (41 atoms): 2,592 to 4,032 s each on 16 vCPUs (AMD EPYC).", "ωB97X-D3(BJ) saddle search and vibrations, and single points in four functionals, in PySCF (41 atoms): 12,377 s on 32 vCPUs (AMD EPYC).", "ωB97X-D3(BJ) relaxation of a complex, its vibrations, and single points in four functionals, in PySCF (41 atoms): 16,500 s on 32 vCPUs (AMD EPYC)."]}